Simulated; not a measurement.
{"title": "Ordered monolayers of R–PO(OH)₂ (R = octyl) on bare rutile GeO₂(110)", "method": "Plane-wave PAW DFT in VASP 6.6.1, at 0 K with no vibrations. rev-vdW-DF2 relaxed the structures, and r²SCAN+rVV10, optB88-vdW and BEEF-vdW are single points on those. The three vdW-DFs use VASP's recommended PAW datasets at 500 eV, and r²SCAN+rVV10 harder ones at 600 eV. The single points have real-space projectors, a dipole correction and on a metal a finer mesh of k-points than the relaxations. Smearing is Gaussian, of 0.15 eV on a metal and otherwise 0.03, and energies are extrapolated to none. At each density, rigid molecules with extended chains were packed from random starts, the learned potential PET-MAD-S with D3 relaxed and varied the best of those, and DFT relaxed the lowest few. The free molecule is the lowest of up to four conformers, with its chain extended. A second search on the potential began from the lowest arrangements of the heads and their protons that it had found with ethyl tails. Where a layer seemed to lie too high it had a further start, which was built from a like layer with another tail or on a like face, or came from a longer search on the potential.", "known_errors": "This kind of calculation missed our marks against measured monolayers, each of which was compared at its measured density, or else at the one with the lowest energy per molecule. For 33 layers the change of work function was off by 0.5 to 0.6 eV (69 to 87%, by the functional), mostly too negative, which is about as poor as guessing one value. Only 8 of those were measured from a clean face, and there rev-vdW-DF2 was off by 0.4 eV (56%). The tilts of 22 were off by 23° (109%), mostly too large. The thicknesses of 13 were off by 18%, and the densities of 18 by 19%, both mostly too small. The energies are unchecked. A second, harder search of 55 random layers found a packing over 0.1 eV lower for 3 of them, by up to 0.3 eV (16%). It moved their changes of work function, which depend strongly on the packing, by about 0.14 eV (12%) on average, and by up to 1.6 eV. Finer k-points moved 16 layers' energies by at most 0.02 eV (0.3% on average). The layer is a perfect crystal with at most three molecules in its cell, on a flat face. So small a cell can space the heads unevenly, which overstates a layer's crowding. A real layer has disordered chains, domains and pinholes, and may rebuild the face, as thiolates do on Cu, Ag and Au by binding adatoms. The search started from the stated form of the head, with acidic protons free to move, so another form may be lower. No barrier to forming the layer, or to its falling apart, was calculated. The energies leave out the entropy that a gas loses on binding, and any solvent, so they don't by themselves say which density forms. ", "face": {"name": "bare rutile GeO₂(110)", "made": "The slab was cut from the bulk crystal, with 4 trilayers, of which the lowest 2 are held. Its back is bare and relaxed. It keeps the lattice constants of r²SCAN+rVV10, and was relaxed again in each layer's own cell.", "caveat": "Binding on this face changes with the number of layers. On the bare slab, split water is bound about 0.1 eV (7%) more weakly than with five or six."}, "molecule": {"formula": "C₈H₁₉O₃P", "smiles": "OP(=O)(O)CCCCCCCC", "R": "octyl"}, "equation": "R–PO(OH)₂ → RPO₃H* + H*", "notation": "* marks what is on the face, and a negative energy is downhill from the clean face and the gas. The H* is on one of the face's anions. A tilt is from the face's normal, and the thickness runs from the clean face's highest atom to each molecule's highest, both other than H, and is averaged over the cell's molecules. The change of work function is that of the vacuum level over the face, against that under the slab. It leaves out band bending.", "layers": [{"molecules_per_nm²": 4.2, "area_per_molecule_Å²": 23.8, "molecules_in_the_cell": 3, "k_points": "2×3", "energy_of_the_equation_per_molecule_eV": {"rev-vdW-DF2": -2.95, "r²SCAN+rVV10": -3.3, "optB88-vdW": -3.34, "BEEF-vdW": -2.3}, "energy_per_area_in_rev-vdW-DF2_eV_per_nm²": -12.4, "change_of_work_function_eV": {"rev-vdW-DF2": -2.41, "r²SCAN+rVV10": -2.46, "optB88-vdW": -2.41, "BEEF-vdW": -2.34}, "tilt_of_each_tail_degrees": [39, 35, 42], "thickness_Å": 10.2, "gauche_bonds_within_the_cell's_tails": 0, "each_molecule's_bonds_to_the_face_Å": ["O–Ge 1.89, O–Ge 1.90", "O–Ge 1.93, O–Ge 2.03", "none"], "packings_relaxed_with_the_potential": 477, "DFT's_other_packings_above_it_eV_per_molecule": [0.02, 0.1], "doubts": ["Some of these results are doubtful; see the notes after them."], "notes_on_the_results": {"doubts": ["Not every molecule has a bond to the face, going by distances.", "A proton has passed between the cell's heads, which hold 0 and 1 and 2 acidic H, so the equation gives only their average form."]}}, {"molecules_per_nm²": 3.74, "area_per_molecule_Å²": 26.8, "molecules_in_the_cell": 2, "k_points": "2×3", "energy_of_the_equation_per_molecule_eV": {"rev-vdW-DF2": -3.12, "r²SCAN+rVV10": -3.52, "optB88-vdW": -3.52, "BEEF-vdW": -2.26}, "energy_per_area_in_rev-vdW-DF2_eV_per_nm²": -11.7, "change_of_work_function_eV": {"rev-vdW-DF2": -2.1, "r²SCAN+rVV10": -2.15, "optB88-vdW": -2.1, "BEEF-vdW": -2.06}, "tilt_of_each_tail_degrees": [49, 50], "thickness_Å": 8.6, "gauche_bonds_within_the_cell's_tails": 0, "each_molecule's_bonds_to_the_face_Å": ["O–Ge 1.97", "O–Ge 1.95, O–Ge 2.02"], "packings_relaxed_with_the_potential": 476, "DFT's_other_packings_above_it_eV_per_molecule": [0.04, 0.04, 0.15]}, {"molecules_per_nm²": 2.8, "area_per_molecule_Å²": 35.7, "molecules_in_the_cell": 1, "k_points": "3×3", "energy_of_the_equation_per_molecule_eV": {"rev-vdW-DF2": -3.53, "r²SCAN+rVV10": -4.01, "optB88-vdW": -3.9, "BEEF-vdW": -2.73}, "energy_per_area_in_rev-vdW-DF2_eV_per_nm²": -9.9, "change_of_work_function_eV": {"rev-vdW-DF2": -2.38, "r²SCAN+rVV10": -2.43, "optB88-vdW": -2.37, "BEEF-vdW": -2.33}, "tilt_of_each_tail_degrees": [60], "thickness_Å": 6.9, "gauche_bonds_within_the_cell's_tails": 0, "each_molecule's_bonds_to_the_face_Å": ["O–Ge 1.95, O–Ge 2.00"], "packings_relaxed_with_the_potential": 240, "DFT's_other_packings_above_it_eV_per_molecule": [0.02, 0.2]}], "between_the_densities": {"molecules_per_nm²_with_the_lowest_energy_per_molecule": {"rev-vdW-DF2": 2.8, "r²SCAN+rVV10": 2.8, "optB88-vdW": 2.8, "BEEF-vdW": 2.8}, "one_density_is_within_0.05_eV_of_the_lowest_in_every_method": true, "energy_of_each_added_molecule_eV": {"from 2.80 to 3.74 per nm²": {"rev-vdW-DF2": -1.9, "r²SCAN+rVV10": -2.1, "optB88-vdW": -2.4, "BEEF-vdW": -0.8}, "from 3.74 to 4.20 per nm²": {"rev-vdW-DF2": -1.6, "r²SCAN+rVV10": -1.5, "optB88-vdW": -1.9, "BEEF-vdW": -2.6}}, "note": "An added molecule's energy is a small difference between two layers, which magnifies their errors several times."}, "structure_of_one_layer": {"molecules_per_nm²": 3.74, "cell_Å": [[-8.294, 1.68, 0.0], [1.318, -6.722, 0.0], [0.0, 0.0, 48.0]], "atoms_Å": ["O -4.15 0.84 1.00 held", "Ge -2.33 -1.68 2.46 held", "Ge -1.67 -5.04 2.07 held", "O -1.84 0.10 2.16 held", "O -2.81 -3.46 2.16 held", "O -4.15 0.84 3.44 held", "O -2.33 -1.68 4.26 held", "Ge -4.15 0.84 5.28 held", "Ge -3.49 -2.52 5.51 held", "O -2.38 -4.05 5.39 held", "O -0.95 -6.03 5.39 held", "O -2.33 -1.68 6.68 held", "O -4.14 0.82 7.30", "Ge -2.32 -1.69 8.62", "Ge -1.66 -5.05 8.53", "O -1.86 0.13 8.59", "O -2.78 -3.51 8.55", "O -4.17 0.85 9.78", "O -2.27 -1.74 10.49", "Ge -4.11 0.82 11.71", "Ge -3.44 -2.53 11.73", "O -2.35 -4.08 11.74", "O -0.94 -6.07 11.62", "O -2.36 -1.70 12.96", "O -0.51 -4.20 1.00 held", "Ge -0.00 -0.00 2.46 held", "Ge 0.66 -3.36 2.07 held", "O -6.49 -3.26 2.16 held", "O -0.49 -1.78 2.16 held", "O -0.51 -4.20 3.44 held", "O -0.00 -0.00 4.26 held", "Ge -0.51 -4.20 5.28 held", "Ge -1.16 -0.84 5.51 held", "O -0.06 -2.37 5.39 held", "O -6.92 -2.67 5.39 held", "O -0.00 -0.00 6.68 held", "O -0.50 -4.22 7.30", "Ge 0.01 -0.02 8.63", "Ge 0.66 -3.37 8.53", "O -6.51 -3.24 8.61", "O -0.45 -1.83 8.54", "O -0.51 -4.19 9.78", "O 0.04 -0.10 10.53", "Ge -0.46 -4.26 11.71", "Ge -1.17 -0.90 11.79", "O -0.00 -2.44 11.83", "O -6.90 -2.73 11.65", "O -0.03 -0.01 13.00", "O -6.47 -0.84 1.00 held", "Ge -4.65 -3.36 2.46 held", "Ge -5.31 0.00 2.07 held", "O -4.17 -1.58 2.16 held", "O -5.14 -5.14 2.16 held", "O -6.47 -0.84 3.44 held", "O -4.65 -3.36 4.26 held", "Ge -6.47 -0.84 5.28 held", "Ge -5.82 -4.20 5.51 held", "O -6.03 0.99 5.39 held", "O -4.60 -0.99 5.39 held", "O -4.65 -3.36 6.68 held", "O -6.46 -0.86 7.31", "Ge -4.64 -3.38 8.63", "Ge -5.30 -0.01 8.53", "O -4.19 -1.56 8.60", "O -5.10 -5.19 8.56", "O -6.48 -0.83 9.79", "O -4.61 -3.43 10.54", "Ge -6.44 -0.90 11.70", "Ge -5.81 -4.27 11.76", "O -5.99 0.94 11.88", "O -4.57 -1.00 11.66", "O -4.68 -3.36 13.01", "O -8.08 0.07 14.81", "P -6.74 -0.63 14.96", "O -6.17 -1.21 13.63", "O -5.66 0.38 15.51", "C -6.77 -1.99 16.14", "C -5.41 -2.30 16.78", "C -5.48 -3.60 17.58", "C -4.26 -3.83 18.47", "C -4.30 -5.18 19.19", "C -3.18 -5.38 20.20", "C -3.22 -6.74 20.89", "C -2.12 -6.94 21.93", "H -5.00 0.61 14.76", "H -7.51 -1.74 16.92", "H -7.14 -2.86 15.58", "H -5.13 -1.46 17.44", "H -4.62 -2.39 16.02", "H -5.59 -4.45 16.88", "H -6.39 -3.60 18.22", "H -4.21 -3.02 19.23", "H -3.34 -3.75 17.87", "H -4.27 -5.99 18.43", "H -5.28 -5.29 19.70", "H -3.23 -4.58 20.97", "H -2.20 -5.26 19.70", "H -3.16 -7.54 20.12", "H -4.21 -6.87 21.37", "H -2.19 -6.18 22.73", "H -1.12 -6.83 21.47", "H -2.17 -7.93 22.40", "O -3.94 0.96 13.72", "P -3.04 2.01 14.47", "O -1.76 2.29 13.65", "O -3.77 3.34 14.82", "C -2.76 1.34 16.12", "C -2.02 0.02 16.27", "C -1.95 -0.39 17.75", "C -1.03 -1.59 17.99", "C -0.92 -1.99 19.46", "C 0.06 -3.14 19.69", "C 0.21 -3.56 21.15", "C 1.21 -4.70 21.34", "H -3.63 4.11 14.12", "H -2.26 2.15 16.68", "H -3.78 1.27 16.55", "H -1.00 0.10 15.87", "H -2.52 -0.77 15.69", "H -2.97 -0.61 18.12", "H -1.58 0.47 18.35", "H -0.03 -1.34 17.61", "H -1.39 -2.44 17.39", "H -1.92 -2.28 19.85", "H -0.60 -1.12 20.06", "H 1.06 -2.85 19.29", "H -0.26 -4.02 19.10", "H -0.77 -3.86 21.55", "H 0.53 -2.68 21.75", "H 2.22 -4.41 20.99", "H 0.91 -5.59 20.76", "H 1.30 -5.00 22.40", "H -5.19 -2.63 13.48", "H 0.17 -0.71 13.87"]}, "run_times": ["rev-vdW-DF2 relaxation of a molecule in VASP, with the learned potential PET-MAD-S choosing the steps, 4 runs (31 atoms): 406 to 775 s each on 32 vCPUs (AMD EPYC).", "single points of a molecule in VASP, in rev-vdW-DF2, optB88-vdW, BEEF-vdW (31 atoms): 419 s on 32 vCPUs (AMD EPYC).", "single points of a molecule in VASP, in r²SCAN+rVV10 (31 atoms): 472 s on 32 vCPUs (AMD EPYC).", "search over packings with the learned potential PET-MAD-S and D3, 20 runs (98 to 189 atoms): 987 to 2,736 s each on 32 vCPUs (AMD EPYC, Intel Xeon).", "rev-vdW-DF2 relaxation in VASP, with the learned potential PET-MAD-S choosing the steps, 17 runs (72 to 189 atoms): 553 to 2,955 s each on 32 vCPUs (AMD EPYC, Intel Xeon).", "single points in VASP, in rev-vdW-DF2, optB88-vdW, BEEF-vdW, 5 runs (72 to 189 atoms): 534 to 3,645 s each on 32 vCPUs (AMD EPYC, Intel Xeon).", "single points in VASP, in r²SCAN+rVV10, 6 runs (48 to 189 atoms): 664 to 3,901 s each on 32 vCPUs (AMD EPYC, Intel Xeon).", "single points in VASP, in rev-vdW-DF2, with spin, 3 runs (79 to 189 atoms): 748 to 2,448 s each on 32 vCPUs (AMD EPYC, Intel Xeon).", "search over packings with the learned potential PET-MAD-S and D3, 10 runs (61 to 79 atoms): 336 to 523 s each on 16 vCPUs (AMD EPYC, Intel Xeon).", "rev-vdW-DF2 relaxation in VASP, with the learned potential PET-MAD-S choosing the steps, 3 runs (48 atoms): 710 to 1,303 s each on 16 vCPUs (AMD EPYC, Intel Xeon).", "single points in VASP, in rev-vdW-DF2, optB88-vdW, BEEF-vdW (48 atoms): 1,333 s on 16 vCPUs (AMD EPYC)."]}